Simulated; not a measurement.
{"formula": "K2HgF6", "space_group": "P-3m1", "property": "Bader charges", "method": {"name": "r²SCAN, with Bader's analysis of the density", "program": "our DFT code", "known_error": "In our tests on over 100 crystals, our DFT code's and VASP's mean charges of an element differed by 0.01 e in the median, and by about 0.3 e at most, in perchlorates, where our DFT code's match a calculation with all the electrons."}, "notes": ["A Bader charge is not an oxidation state: in a salt it's usually smaller, and in an alloy it also counts how the atoms share the space.", "Our own script averages the atoms' charges, and gives any maximum of the density on a bond between two like atoms of a non-metal or metalloid to those atoms.", "The values leave out spin–orbit coupling.", "The remaining notes are on the crystal's structure and ground state.", "r²SCAN can choose the wrong magnetic order, or give one to a crystal that really has none."], "caution": "The crystal's structure or ground state is in some doubt; see the notes after the results.", "values": {"mean_charges_e": {"K": 0.91, "Hg": 1.78, "F": -0.6}, "mean_basin_volumes_Å3": {"K": 18.6, "Hg": 14.0, "F": 14.7}}, "structure": {"cell": {"a": 5.957, "c": 4.547}, "sites": [["K", "2d", "1/3", "2/3", 0.2759], ["Hg", "1a", 0, 0, 0], ["F", "6i", 0.1725, 0.8275, 0.7649]], "relaxed_in": "r²SCAN", "starting_structure": "a guess, made by putting other elements into another crystal's structure, and relaxing or resizing it with learned potentials"}, "ground_state": {"method": "r²SCAN", "program": "our DFT code", "energy_above_hull_meV_per_atom": 0, "magnetic_order": "antiferromagnetic"}, "notes_on_the_results": {"notes": ["The remaining notes are on the crystal's structure and ground state.", "Learned potentials relaxed some other structures of this formula and put them higher, and DFT didn't calculate them, so one may still be lower.", "At its size, the gap in r²SCAN is typically 20 to 40% too narrow, by our tests, and can be under half the real one."]}, "run_times": {"this_property": ["Our DFT code, r²SCAN single point with Bader charges (18 atoms, 192 k-points, spin-polarised): 17 s on 16 vCPUs (AMD EPYC)."]}}